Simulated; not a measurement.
{"material": "Cmcm TiSi₂(010) on C2/c Nb₂O₅(111)", "family": "metals on semiconductors and insulators", "design": {"substrate": "Nb2O5", "film": "TiSi2 Cmcm", "fit": 1}, "method": "One abrupt interface between two stoichiometric slabs in vacuum, at 0 K, with the film strained to the substrate. Indices are on the axes of each space group's standard setting. Each crystal was relaxed beforehand in r²SCAN+rVV10 in VASP. The learned potential PET-MAD ranked its faces and endings, and with D3 chose the arrangement, and but for magnetic metals and some other magnets set the film's thinning and inner displacements and each slab's far face, which DFT holds as they are. r²SCAN+rVV10 in our DFT code (PAW, 480 eV, dipole correction) relaxed up to 6 Å on each side of the interface, and the same atoms of each slab alone, for up to three pairs of endings. The values are those of the pair with the highest work of separation less the cost of its two cuts, which is the potential's less what the bare slabs gain in DFT. Band edges are those of the unstrained bulk crystals in HSE06, plus any spin–orbit shift from r²SCAN in VASP, lined up by the atoms' potentials in each slab's middle, and followed to the interface along any field there.", "check_against_measurements": {"summary": "The barriers were compared with published measurements on 249 pairs, whatever face was measured and with a pair's two barriers related by its measured gap, and were 0.45 eV off for electrons and 0.53 for holes (root mean square), with the largest misses on wide gaps. Their differences between two substrates under one metal beat predicting none, though for electrons only narrowly without the gaps of over 5 eV, but those between two metals on one substrate didn't: they were 0.44 eV off against 0.38, though 70% of those measured at 0.2 eV or more had the right sign. The works were compared with those of 62 pairs, mostly from liquid drops on ceramics or glass and then raised by 28% (the median by which the solid metals' calculated surface energies exceed their liquids' measured surface tensions), and were 0.76 J/m² too high on average, most of all on nitrides, SiC and diamond, and their differences were worse than predicting none (1.04 against 0.54 J/m²). The dipole is unchecked. Where two metals' barriers were calculated to differ by 0.65 eV or more, the measured difference was typically a third of that, so a ranking of metals is the calculation's, and may not hold in real contacts. The 25 electron barriers that were calculated at 0.6 eV or less, with 1.5 eV or more for holes, were 0.5 eV too low on average. About a fifth of the library was added after this comparison: most of its magnets, ordered alloys and semimetals, every crystal of over 24 atoms, and those with Pr, Nd or a noble gas. Eleven electron barriers with those metals, seven of them Cr's, were then 0.77 eV off, or 0.43 without Cr on BN, which was 2.2 eV too low. Three more were stopped unfinished.", "properties": {"electron barrier": {"bar": "missed, with an error in a change of substrate of 0.63 eV, against a bar of 0.40 and 1.31 for predicting no change", "least_change_taken_as_resolved": "0.65 eV"}, "hole barrier": {"bar": "missed, with an error in a change of substrate of 0.80 eV, against a bar of 0.40 and 1.71 for predicting no change", "least_change_taken_as_resolved": "0.8 eV"}}, "failed": {"a barrier's change between two metals on one substrate": "an error of 0.44 eV, against a bar of 0.40 and 0.38 for predicting no change", "work of separation": "an error in a change of 1.04 J/m², against a bar of 0.45 and 0.54 for predicting no change"}}, "known_limit": "Against measurements of liquid metals on crystals with a gap, this method's works of separation did worse than predicting no change. They are those of ideal, clean faces, and can be many times the measured ones, above all on diamond, SiC and nitrides. Our DFT code often warns that a k-mesh, which is shifted off Γ, lacks the crystal's symmetry. For 107 bulk crystals with that warning, the HSE06 gaps were within 0.1 eV of VASP's. Its effect on the slabs is untested.", "warnings": ["Nothing tests how far the two crystals would react in time, or whether this interface could be grown. Other faces, endings or oxygen contents can give very different values."], "substrate": {"formula": "Nb2O5", "space_group": "C2/c", "lattice_lengths_A": [12.77, 4.868, 5.545], "face": "(111)", "cells_in_the_ending": 1, "outer_planes_before_relaxing": "O₂, O₂ at 0.7 Å, Nb₂ at 0.9 Å, O₂ at 1.3 Å", "on_the_relaxed_bare_face": "each element's outermost atom lies at a depth of 0.0 Å for O and 0.8 Å for Nb", "hse06_gap_eV": 4.11, "r2scan_rvv10_gap_without_spin_orbit_coupling_eV": 3.09, "spin_orbit_coupling_included": true, "bare_ionisation_energy_eV": 8.3, "bare_electron_affinity_eV": 4.19}, "film": {"formula": "TiSi2", "space_group": "Cmcm", "lattice_lengths_A": [3.522, 13.501, 3.563], "face": "(010)", "cells_in_the_ending": 1, "outer_planes_before_relaxing": "Ti, Si at 0.6 Å, Si at 2.2 Å, Ti at 2.8 Å", "on_the_relaxed_bare_face": "each element's outermost atom lies at a depth of 0.0 Å for Ti and 0.3 Å for Si", "note": "The lattice lengths are the unstrained crystal's, and the bare levels the strained film's.", "bare_work_function_eV": 3.59}, "fit": "4 cells of TiSi₂(010) on 1 of Nb₂O₅(111), with [100] along [1-10], in 50.3 Å² and 132 atoms; the film is strained by +4.4% and −4.0% in the plane and +0.4% along its normal", "values": {"electron_barrier_eV": 0.48, "hole_barrier_eV": 3.63, "work_of_separation_J_per_m2": 1.95, "shortest_distance_across_A": 1.98, "interface_dipole_eV": -1.08}, "standard_errors": {}, "definitions": {"electron_barrier_eV": "The substrate's conduction edge less the Fermi level.", "hole_barrier_eV": "The Fermi level less the substrate's valence edge.", "work_of_separation_J_per_m2": "The energy to part the interface into two relaxed slabs, with the film still strained.", "shortest_distance_across_A": "The shortest distance between an atom of the substrate and one of the film.", "interface_dipole_eV": "How far joining raises the film's levels against the substrate's, from where a common vacuum level puts them."}, "search": ["the learned potential PET-MAD, with D3's dispersion, relaxed 30 placings of 3 pairs of endings, and has a work of separation of 2.35 J/m² for this one", "Nb₂O₅ ends, before relaxing and in one cell of its face, in O₂, O₂ at 0.7 Å, Nb₂ at 0.9 Å, O₂ at 1.3 Å", "TiSi₂ ends, before relaxing and in one cell of its face, in Ti, Si at 0.6 Å, Si at 2.2 Å, Ti at 2.8 Å"], "other_endings": ["in the same DFT with TiSi₂ ending in Si, Ti at 0.6 Å, Si₂ at 2.6 Å, which ranks 0.49 J/m² behind: electron barrier 0.29 eV, hole barrier 3.82 eV, dipole −0.25 eV and work of separation 1.26 J/m², with a bare work function of 4.23 eV for TiSi₂ and Si–O nearest across (its joined cell's furthest atom, of O, moved 0.89 Å; less sure, for charge in r²SCAN's own bands)", "in the same DFT with TiSi₂ ending in Si₂, Ti at 2.0 Å, Si at 2.6 Å, which ranks 0.80 J/m² behind: electron barrier 0.28 eV, hole barrier 3.83 eV, dipole +0.79 eV and work of separation 1.15 J/m², with a bare work function of 5.26 eV for TiSi₂ and Si–O nearest across (its joined cell's furthest atom, of Si, moved 0.51 Å; less sure, for charge in r²SCAN's own bands)"], "bonding": "shortest distance across 1.98 Å (Ti–O, the film's atom first); contacts within 1.17 times their covalent radii and 0.7 Å of both atoms' shortest: Ti–O 17.9 per nm² at 1.98–2.54 Å, Si–Nb 4.0 per nm² at 2.61–2.65 Å", "structure": {"cell_A": [[6.833, 0.0, 0.0], [-0.388, 7.368, 0.0], [0.0, 0.0, 46.08]], "symbols": "O O O O Nb Nb O O Nb Nb O O O O O O O O Nb Nb O O Nb Nb O O O O O O O O Nb Nb O O Nb Nb O O O O O O O O Nb Nb O O Nb Nb O O O O O O O O Nb Nb O O Nb Nb O O O O O O O O Nb Nb O O Nb Nb O O O O Si Si Ti Si Si Ti Si Si Ti Si Si Ti Si Si Ti Si Si Ti Si Si Ti Si Si Ti Si Si Ti Si Si Ti Si Si Ti Si Si Ti Si Si Ti Si Si Ti Si Si Ti Si Si Ti", "substrate_atoms": 84, "positions_from_the_learned_potential_A": [[-0.25, 6.37, 7.11], [2.69, 7.03, 7.25], [1.67, 4.18, 7.68], [4.66, 4.44, 7.86], [-0.2, 4.58, 7.92], [6.73, 0.65, 8.1], [6.51, 2.4, 7.55], [3.4, 2.09, 8.54], [3.18, 3.86, 8.84], [3.29, 0.1, 8.89], [5.26, 0.16, 9.05], [1.31, 0.68, 9.29], [-0.06, 5.03, 9.61], [2.54, 5.73, 9.79], [1.75, 3.26, 10.45], [4.32, 3.9, 10.58], [3.35, 1.0, 11.07], [6.3, 1.6, 11.31], [1.4, 1.61, 11.36], [1.27, 5.21, 11.36], [0.85, 6.93, 11.67], [4.81, 6.37, 11.88], [4.86, 0.74, 12.24], [4.72, 4.37, 12.28], [-0.21, 4.36, 12.25], [2.69, 5.0, 12.61], [1.72, 2.1, 13.04], [4.29, 2.68, 13.17], [3.5, 0.21, 13.79], [6.07, 0.79, 13.92], [4.71, 5.26, 14.34], [0.79, 5.88, 14.64], [2.71, 5.88, 14.64], [2.93, 2.14, 14.7], [2.59, 3.87, 15.07], [6.55, 3.27, 15.19], [6.21, 5.0, 15.56], [6.43, 1.26, 15.62], [1.51, 1.26, 15.63], [4.43, 1.88, 15.92], [3.07, 6.35, 16.35], [5.63, 6.93, 16.47], [4.85, 4.45, 17.09], [0.58, 5.03, 17.22], [6.44, 2.13, 17.65], [2.53, 2.76, 17.94], [4.44, 2.75, 17.95], [4.28, 6.38, 18.01], [4.33, 0.75, 18.37], [1.45, 0.14, 18.5], [1.11, 1.87, 18.87], [0.94, 5.5, 18.92], [2.86, 5.5, 18.93], [5.77, 6.12, 19.23], [4.8, 3.22, 19.65], [0.54, 3.8, 19.78], [6.58, 1.33, 20.4], [2.32, 1.91, 20.53], [0.96, 6.38, 20.96], [3.91, 6.98, 21.11], [5.84, 6.98, 21.16], [5.99, 3.28, 21.27], [5.66, 4.98, 21.71], [2.75, 4.39, 21.93], [2.56, 6.22, 22.16], [2.68, 2.44, 22.19], [4.58, 2.38, 22.27], [0.61, 3.0, 22.67], [6.41, 0.14, 22.95], [2.15, 0.65, 22.98], [1.01, 5.64, 23.75], [3.69, 6.37, 23.71], [2.57, 2.84, 24.31], [5.69, 3.94, 24.58], [0.91, 3.95, 24.5], [0.81, 0.31, 24.43], [0.28, 1.85, 25.37], [4.44, 1.33, 25.71], [4.2, 3.32, 25.45], [3.84, 6.65, 25.58], [5.93, 6.72, 25.7], [2.31, 0.03, 25.66], [0.6, 4.45, 26.35], [2.86, 4.84, 25.56], [2.57, 3.07, 38.97], [4.38, 1.24, 38.93], [4.28, 3.07, 36.93], [2.67, 1.23, 36.37], [5.99, 3.07, 34.82], [4.38, 1.23, 34.18], [4.28, 3.07, 32.24], [2.66, 1.23, 32.18], [2.59, 3.07, 30.23], [4.38, 1.28, 29.49], [4.39, 3.21, 28.01], [6.04, 1.1, 27.07], [2.38, 6.76, 38.97], [4.18, 4.92, 38.93], [4.09, 6.75, 36.93], [2.47, 4.91, 36.37], [5.8, 6.75, 34.82], [4.18, 4.91, 34.18], [4.08, 6.77, 32.25], [2.48, 4.9, 32.19], [2.39, 6.74, 30.25], [4.2, 4.9, 29.67], [3.97, 6.71, 28.18], [5.95, 5.25, 27.31], [5.99, 3.07, 38.97], [0.96, 1.24, 38.93], [0.86, 3.07, 36.93], [6.08, 1.23, 36.37], [2.57, 3.07, 34.82], [0.96, 1.23, 34.18], [0.86, 3.08, 32.24], [6.09, 1.23, 32.19], [5.98, 3.06, 30.23], [0.98, 1.23, 29.89], [0.86, 2.87, 28.19], [2.76, 1.2, 27.31], [5.79, 6.76, 38.97], [0.77, 4.92, 38.93], [0.67, 6.75, 36.93], [5.89, 4.91, 36.37], [2.38, 6.75, 34.82], [0.77, 4.91, 34.18], [0.67, 6.74, 32.25], [5.88, 4.92, 32.18], [5.77, 6.78, 30.23], [0.72, 4.89, 29.58], [0.71, 6.88, 28.26], [2.35, 4.82, 27.49]], "relaxed_positions_A": [[-0.25, 6.37, 7.11], [2.69, 7.03, 7.25], [1.67, 4.18, 7.68], [4.66, 4.44, 7.86], [-0.2, 4.58, 7.92], [6.73, 0.65, 8.1], [6.51, 2.4, 7.55], [3.4, 2.09, 8.54], [3.18, 3.86, 8.84], [3.29, 0.1, 8.89], [5.26, 0.16, 9.05], [1.31, 0.68, 9.29], [-0.06, 5.03, 9.61], [2.54, 5.73, 9.79], [1.75, 3.26, 10.45], [4.32, 3.9, 10.58], [3.35, 1.0, 11.07], [6.3, 1.6, 11.31], [1.4, 1.61, 11.36], [1.27, 5.21, 11.36], [0.85, 6.93, 11.67], [4.81, 6.37, 11.88], [4.86, 0.74, 12.24], [4.72, 4.37, 12.28], [-0.21, 4.36, 12.25], [2.69, 5.0, 12.61], [1.72, 2.1, 13.04], [4.29, 2.68, 13.17], [3.5, 0.21, 13.79], [6.07, 0.79, 13.92], [4.71, 5.26, 14.34], [0.79, 5.88, 14.64], [2.71, 5.88, 14.64], [2.93, 2.14, 14.7], [2.59, 3.87, 15.07], [6.55, 3.27, 15.19], [6.21, 5.0, 15.56], [6.43, 1.26, 15.62], [1.51, 1.26, 15.63], [4.43, 1.88, 15.92], [3.07, 6.35, 16.35], [5.63, 6.93, 16.47], [4.85, 4.45, 17.09], [0.58, 5.03, 17.22], [6.44, 2.13, 17.65], [2.53, 2.76, 17.94], [4.44, 2.75, 17.95], [4.28, 6.38, 18.01], [4.33, 0.75, 18.37], [1.45, 0.14, 18.5], [1.11, 1.87, 18.87], [0.94, 5.5, 18.92], [2.86, 5.5, 18.93], [5.77, 6.12, 19.23], [4.8, 3.22, 19.65], [0.54, 3.8, 19.78], [6.58, 1.33, 20.4], [2.32, 1.91, 20.53], [0.96, 6.38, 20.96], [3.91, 6.99, 21.13], [5.86, 6.98, 21.23], [6.01, 3.26, 21.33], [5.66, 4.98, 21.7], [2.76, 4.4, 21.94], [2.57, 6.22, 22.2], [2.68, 2.43, 22.21], [4.59, 2.37, 22.27], [0.63, 3.01, 22.63], [6.43, 0.17, 22.96], [2.16, 0.68, 22.98], [1.04, 5.64, 23.75], [3.68, 6.39, 23.73], [2.6, 2.9, 24.3], [5.69, 3.95, 24.54], [0.93, 3.97, 24.57], [0.83, 0.3, 24.53], [0.31, 1.9, 25.34], [4.49, 1.32, 25.78], [4.25, 3.29, 25.47], [3.91, 6.64, 25.62], [5.93, 6.78, 25.66], [2.36, 0.11, 25.66], [0.6, 4.5, 26.33], [2.92, 4.86, 25.61], [2.62, 3.01, 39.08], [4.42, 1.18, 39.04], [4.33, 3.01, 37.04], [2.72, 1.17, 36.48], [6.04, 3.01, 34.93], [4.43, 1.17, 34.28], [4.33, 3.0, 32.34], [2.72, 1.17, 32.29], [2.64, 3.01, 30.34], [4.44, 1.21, 29.59], [4.37, 3.1, 28.11], [6.06, 1.22, 27.14], [2.42, 6.7, 39.08], [4.23, 4.86, 39.04], [4.13, 6.69, 37.04], [2.52, 4.85, 36.48], [5.84, 6.69, 34.93], [4.23, 4.85, 34.28], [4.13, 6.7, 32.34], [2.53, 4.84, 32.29], [2.44, 6.68, 30.32], [4.24, 4.84, 29.68], [4.07, 6.67, 28.23], [5.93, 5.03, 27.51], [6.03, 3.01, 39.08], [1.01, 1.18, 39.04], [0.91, 3.01, 37.04], [6.13, 1.17, 36.48], [2.62, 3.01, 34.93], [1.01, 1.17, 34.28], [0.91, 3.01, 32.35], [6.12, 1.18, 32.29], [6.04, 3.01, 30.34], [1.03, 1.16, 29.89], [0.94, 2.85, 28.23], [2.8, 1.09, 27.43], [5.84, 6.7, 39.08], [0.81, 4.86, 39.04], [0.72, 6.69, 37.04], [5.94, 4.85, 36.48], [2.43, 6.69, 34.93], [0.81, 4.85, 34.28], [0.71, 6.69, 32.35], [5.93, 4.86, 32.28], [5.83, 6.7, 30.33], [0.8, 4.82, 29.66], [0.72, 6.79, 28.28], [2.47, 4.76, 27.55]], "largest_force_eV_per_A": 0.061}, "run_times": ["structure search with the learned potential PET-MAD and D3 (132 atoms): 457 s on 16 vCPUs (AMD EPYC).", "r²SCAN+rVV10 potentials and edges of a bulk crystal in our DFT code (14 atoms): 8 s on 16 vCPUs (Intel Xeon).", "HSE06 band edges of a bulk crystal in our DFT code (14 atoms): 19 s on 16 vCPUs (Intel Xeon).", "r²SCAN+rVV10 relaxation of a slab in our DFT code, 8 runs (48 to 132 atoms): 34 to 1,079 s each on 16 vCPUs (AMD EPYC, Intel Xeon).", "r²SCAN+rVV10 single point of a slab in our DFT code, 7 runs (48 to 132 atoms): 13 to 326 s each on 16 vCPUs (AMD EPYC)."]}